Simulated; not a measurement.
{"series": "Adsorption of the carboxylic acids, RCOOH, on Ru(0001), with a full layer of H in fcc hollows", "what_changes": "the group R", "about": "These values are gathered from the members' own records, and the series may have further members that aren't given here. A pair of members is compared in the methods that have both. The methods disagree on it if two put it in opposite orders, each by more than any stated margin, and it's otherwise too close to tell if one is within that margin. Signs are counted likewise. A percentage is null where the mean size is within the margin. Agreement between methods doesn't show that they're right.", "quantities": [{"quantity": "adsorption energy, in eV", "methods_and_checks": ["Plane-wave PAW DFT, with one adsorbate in a periodic slab's cell. A learned potential proposed the poses, r²SCAN+rVV10 relaxed the best, and the other functionals took its lowest structure, which they relaxed again on metals and left as it was elsewhere, so another form may be lower in them. Each value is for the lowest structure found in which the adsorbate stays whole, counted from the clean slab and the free adsorbate, and is negative for binding. A member that reacted in every start, or in effect in its lowest structure, is missing. Reactions weren't searched for and no barrier was calculated, so a member with no remark on a lower product may be only metastable too. Members can also differ in their cell, as each one's coverage shows, and unlike surfaces in their slab's thickness and in how fully they're ended."], "members": [{"member": "HCOOH", "note": "1.0 per nm²; no bond to the surface; its class is unchecked against measurements", "r²SCAN+rVV10": -0.3, "rev-vdW-DF2": -0.23, "vdW-DF2": -0.23}, {"member": "AcOH", "note": "1.0 per nm²; no bond to the surface; its class is unchecked against measurements", "r²SCAN+rVV10": -0.38, "rev-vdW-DF2": -0.3, "vdW-DF2": -0.3}, {"member": "EtCOOH", "note": "1.0 per nm²; no bond to the surface; its class is unchecked against measurements", "r²SCAN+rVV10": -0.47, "rev-vdW-DF2": -0.38, "vdW-DF2": -0.37}, {"member": "tBuCOOH", "note": "1.0 per nm²; no bond to the surface; its class is unchecked against measurements", "r²SCAN+rVV10": -0.52, "rev-vdW-DF2": -0.42, "vdW-DF2": -0.41}, {"member": "CF3COOH", "note": "1.0 per nm²; no bond to the surface; the search also met a lower product of a reaction, at -0.58 eV in r²SCAN+rVV10; its class is unchecked against measurements", "r²SCAN+rVV10": -0.41, "rev-vdW-DF2": -0.3, "vdW-DF2": -0.32}], "agreement": {"margin": 0.05, "all methods": {"on_each_member's_sign": {"agree": 5, "disagree": 0}, "on_each_pair's_order": {"agree": 7, "disagree": 0, "too_close_to_tell": 3}}, "rev-vdW-DF2 against r²SCAN+rVV10": {"on_each_member's_sign": {"agree": 5, "disagree": 0}, "on_each_pair's_order": {"agree": 8, "disagree": 0, "too_close_to_tell": 2}, "mean_difference": 0.09, "mean_absolute_difference_as_percent_of_the_mean_size": 21.6, "mean_absolute_difference_in_changes_between_members_as_percent_of_their_mean_size": 18.9}, "vdW-DF2 against r²SCAN+rVV10": {"on_each_member's_sign": {"agree": 5, "disagree": 0}, "on_each_pair's_order": {"agree": 7, "disagree": 0, "too_close_to_tell": 3}, "mean_difference": 0.09, "mean_absolute_difference_as_percent_of_the_mean_size": 21.6, "mean_absolute_difference_in_changes_between_members_as_percent_of_their_mean_size": 18.9}}}]}